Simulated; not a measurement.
{"film": "amorphous Ga–Zn oxide (Ga:Zn = 5:1)", "defect": "an oxygen vacancy", "series": "Oxygen vacancies in amorphous Ga–Zn oxide (Ga:Zn = 5:1), from site to site", "method": "Plane-wave PAW DFT in our DFT code, at the one k-point (¼, ¼, ¼) and at the film's own fixed lattice. r²SCAN found the structures, with the middle of a smooth cutoff at 330 eV in the searches and then at 540 eV. HSE06, DD-PBE0 and HISS are single points at those structures, at 510 eV. DD-PBE0 has 1/ε∞ = 0.309 of exact exchange, by the film's calculated ε∞, and HISS is a double range-separated hybrid. An even number of electrons was relaxed without spin, and then tested for a lower magnetic state in r²SCAN, but in the hybrids only at saddles with a narrow gap. \"HSE06, relaxed\" is no single point, but has each structure converged again in HSE06. At each charge DFT relaxed starting structures about the site, and for a full shell that stayed there a learned potential proposed more. The lowest form at the site was taken, which needn't be the lowest in the cell. Where hops were searched, it then settled, step by step, into any lower minimum that it reaches with its electrons kept, either over less than 0.2 eV or, if that minimum is no hop away, by a way no higher than its lowest hop. Values are for the settled form unless they say otherwise. A vacancy lies at that O site of the perfect film which is left over when all O are matched to those by the least movement, so it can move while trapped electrons stay on some of the same metals. An ionised one often settles at another site, and its main level then includes that move. Annealing, which wasn't done, would let an ionised one find lower sites and the glass close up further about it, and so raise its levels. A hop moves an O or H by over 1.5 Å to another site, or changes what an H is bonded to. It keeps any trapped electrons at every minimum and saddle on its way, and in r²SCAN has a barrier back of at least 0.15 eV. Its barrier is r²SCAN's highest saddle over the start, with no zero-point energy or correction for images. Where it has several, those within 0.1 eV of that one were tested too, and some lower ones, as where its prefactor is large. Its rate adds the waiting time over any of them that lengthens the wait by a quarter or more in some method. An untested one may still be the slowest. A rate is along that one way, and counts no time in any minimum but the start. A hop's end may fall further. A single hop may be undone, so these aren't the activation energies of diffusion. Climbing-image nudged elastic bands (NEBs) ran towards the likeliest neighbouring minima. A saddle was sought at each hump, and any that converged was relaxed down both sides, until saddles, or NEBs with no hump, joined the two ends, or a few rounds had run. The lowest hops found are given, with each sort of end in turn. Rates are from harmonic transition-state theory with quantum modes and no thermal expansion, times Skodje and Truhlar's tunnelling factor for a parabolic barrier. A prefactor is one saddle's rate divided by exp(−barrier/kT), so it includes the zero-point energy, which the barrier leaves out. Every method's rate has r²SCAN's prefactor, in which any other mode within 15 cm⁻¹ of zero counts as 15. The modes are the whole cell's, at the lower cutoff. Structures and charges are r²SCAN's. In, Ga and Zn count as bonded to O within 2.65, 2.35 and 2.5 Å, and to H within 2.45, 2.2 and 2.25. A bond to O is broken or made if it passes that by 0.15 Å on both sides. Coordinates are in Å from the O, the vacant site, the H or the middle of two H.", "film's_making": "The film is modelled by 8 cubic, periodic and stoichiometric cells of 174 atoms, with no surface and no hydrogen of their own. A learned potential cooled each from a melt, at 10 K/ps from 1,900 to 700 K, at no pressure. r²SCAN relaxed the cells to zero pressure, though a cube keeps a shear stress of about 1 GPa, and aged them: it put a vacancy (neutral, and +2) or a proton at each O, or a hydride beside each metal atom, relaxed, undid that and relaxed again, and kept any form that was over 0.04 eV lower with no O–O or metal–metal bond. A wider search can still find lower ones. A sputtered or ALD film isn't made so, and its structure may differ.", "known_errors": "At 34 sites r²SCAN's search was repeated with twice the effort and another seed. Of their 50 lowest barriers, 37 stayed within 0.05 eV. The rest moved by a median of 24%, and three several-fold, mostly as the defect began in another form. At the full cutoff and with opposite finite differences, 12 hops' r²SCAN prefactors moved by 0.08 of a decade (root mean square; 20%), but the harmonic approximation itself wasn't tested. Converged again in cells eight times as large, in r²SCAN at the lower cutoff, 61 barriers moved by 0.10 eV (root mean square; 12% of their mean), and most where the defect rearranges the film widely. Nine more had saddles whose filled level lay over r²SCAN's conduction edge or within 0.3 eV of it, and at least four of those ionised. Even with their electrons kept at the defect, the nine fell by 25% on average (17% in HSE06 at those structures), and two by over 75%. At the same structures, 31 r²SCAN barriers differed in VASP by 0.05 eV (root mean square; 6%). Against the RPA at the same structures, 36 barriers of defects with H were on average 12% lower in r²SCAN, and 7 to 8% in HSE06 and DD-PBE0, while HISS's scattered by 12%. For 24 of bare vacancies, the root mean square difference was 5% in HSE06 and DD-PBE0, 10% in r²SCAN and 14% in HISS. ", "lab_check": "We found no measured barrier or rate that is known to be this defect's, so these values are unchecked. Models of films' anneals and transistors' drift that were built on like calculations have missed their tests against measurements.", "cell": {"atoms": "Ga60 Zn12 O102", "side_Å": 12.78, "film's_density_g/cm³": 5.2}, "site": "cell 4, site 165 (Ga3), an O that was chosen at random, apart from its cell's others", "charges": [{"charge": "+2", "start": {"vacant_O_site_in_the_perfect_film": {"its_metals_(and_how_many_O_each_has)": "Ga at 1.84 Å (4 O), Ga at 1.86 Å (4 O), Ga at 1.89 Å (4 O)", "Bader_charge_e": -1.3, "electron's_potential_energy_over_the_mean_at_O_eV": -0.44}}, "search": "13 relaxations at neighbouring places, 64 NEBs and 58 saddles", "hops": [{"hop": "the vacancy moves", "saddles_on_the_way": 2, "film's_change": {"furthest_move": "O by 1.53 Å", "move_over_0.5_Å": "6 O, 2 Ga and 2 Zn", "bonds_broken": "4 Ga–O and 2 Zn–O", "bonds_made": "5 Ga–O and 3 Zn–O"}, "saddle": {"its_unstable_mode_moves_most": "Ga", "moving_O's_metals": "Ga at 1.89 Å (5 O), Zn at 1.99 Å (4 O), Ga at 2.03 Å (5 O)", "atoms_within_3.5_Å_of_the_moving_O_xyz": "O 0.00 0.00 0.00; Ga -0.16 1.82 -0.48; Zn -1.38 -0.85 1.15; Ga 1.81 -0.51 0.76; Ga -1.51 -0.25 -2.11; O 1.77 -1.90 -0.75; O 1.41 0.36 2.54; O 0.94 2.68 0.74; O -1.60 2.52 0.55; O -1.99 1.43 -1.89; O -0.08 -0.78 -3.03; O -3.08 0.05 0.80; O 0.60 2.48 -2.01; Ga 0.90 -2.16 -2.32; O 3.26 0.51 0.25; O -2.69 -1.46 -1.47; O -1.34 -2.87 1.24; O -1.09 -1.06 3.14", "imaginary_wavenumber_cm⁻¹": 97}, "end": {"metals_about_the_emptied_site": "Ga2Zn"}, "end_over_the_start_eV": {"r²SCAN": 0.93, "HSE06": 0.86, "DD-PBE0": 0.8, "HISS": 0.74, "HSE06, relaxed": 0.86}, "barrier_eV": {"r²SCAN": 1.17, "HSE06": 1.11, "DD-PBE0": 1.05, "HISS": 0.97, "HSE06, relaxed": 1.11}, "barrier's_range_across_methods": {"eV": 0.2, "percent_of_their_mean": 19}, "zero-point_change_eV": 0.04, "rates": {"100 °C": {"prefactor_THz": 4.9, "log10_of_the_rate_per_second": {"r²SCAN": -3.1, "HSE06": -2.3, "DD-PBE0": -1.5, "HISS": -0.4, "HSE06, relaxed": -2.3}, "range_in_decades": 2.8}, "250 °C": {"prefactor_THz": 6.9, "log10_of_the_rate_per_second": {"r²SCAN": 1.6, "HSE06": 2.1, "DD-PBE0": 2.7, "HISS": 3.5, "HSE06, relaxed": 2.1}, "range_in_decades": 2.0}, "400 °C": {"prefactor_THz": 8.0, "log10_of_the_rate_per_second": {"r²SCAN": 4.1, "HSE06": 4.6, "DD-PBE0": 5.1, "HISS": 5.7, "HSE06, relaxed": 4.6}, "range_in_decades": 1.5}}}, {"hop": "the vacancy moves", "saddles_on_the_way": 5, "at_the_highest": "a rearrangement on the way", "film's_change": {"furthest_move": "O by 1.59 Å", "move_over_0.5_Å": "26 O, 11 Ga and 1 Zn", "bonds_broken": "15 Ga–O and 2 Zn–O", "bonds_made": "11 Ga–O and 2 Zn–O"}, "saddle": {"its_unstable_mode_moves_most": "O", "moving_O's_metals": "Ga at 1.81 Å (4 O), Zn at 1.91 Å (4 O), Ga at 2.00 Å (5 O)", "atoms_within_3.5_Å_of_the_moving_O_xyz": "O 0.00 0.00 0.00; Ga -1.63 -0.74 0.30; Zn 1.33 1.05 0.88; Ga -0.32 0.39 -1.94; O -1.87 -0.84 -1.56; O 1.31 -0.60 -2.21; Ga 1.89 -1.87 0.01; O -0.24 2.27 -1.45; O 2.62 -0.38 0.81; O -1.20 -2.44 0.86; O -2.33 0.18 1.87; O 0.48 1.62 2.52; O 0.85 -3.05 -1.04; Ga -1.32 1.57 2.76; O 2.49 2.40 0.09", "imaginary_wavenumber_cm⁻¹": 74}, "end": {"metals_about_the_emptied_site": "Ga3"}, "end_over_the_start_eV": {"r²SCAN": 1.66, "HSE06": 1.61, "DD-PBE0": 1.54, "HISS": 1.46, "HSE06, relaxed": 1.61}, "barrier_eV": {"r²SCAN": 1.89, "HSE06": 1.85, "DD-PBE0": 1.8, "HISS": 1.76, "HSE06, relaxed": 1.86}, "barrier's_range_across_methods": {"eV": 0.13, "percent_of_their_mean": 7}, "zero-point_change_eV": 0.03, "other_saddles_that_slow_it": [{"over_r²SCAN's_highest_eV": {"r²SCAN": -0.02, "HSE06": -0.05, "DD-PBE0": -0.07, "HISS": -0.13}, "imaginary_wavenumber_cm⁻¹": 103, "zero-point_change_eV": 0.04, "prefactor_THz": {"100 °C": 11.0, "250 °C": 16.0, "400 °C": 19.0}}], "rates": {"100 °C": {"prefactor_THz": 8.6, "log10_of_the_rate_per_second": {"r²SCAN": -12.7, "HSE06": -12.2, "DD-PBE0": -11.4, "HISS": -10.8, "HSE06, relaxed": -12.2}, "range_in_decades": 1.9}, "250 °C": {"prefactor_THz": 11.0, "log10_of_the_rate_per_second": {"r²SCAN": -5.3, "HSE06": -4.9, "DD-PBE0": -4.3, "HISS": -3.9, "HSE06, relaxed": -4.9}, "range_in_decades": 1.4}, "400 °C": {"prefactor_THz": 13.0, "log10_of_the_rate_per_second": {"r²SCAN": -1.2, "HSE06": -0.9, "DD-PBE0": -0.4, "HISS": -0.1, "HSE06, relaxed": -0.9}, "range_in_decades": 1.1}}, "notes": ["Its rates count the other saddle given too, while the barrier and the prefactor beside them are those of r²SCAN's highest alone. A height over it is from single points at both saddles, as the search left them, with spin tested only at a narrow gap. Relaxed HSE06 takes HSE06's."]}, {"hop": "the vacancy moves", "saddles_on_the_way": 2, "film's_change": {"furthest_move": "O by 2.62 Å", "move_over_0.5_Å": "29 O, 5 Zn and 11 Ga", "bonds_broken": "12 Ga–O and 4 Zn–O", "bonds_made": "15 Ga–O and 6 Zn–O"}, "saddle": {"its_unstable_mode_moves_most": "O", "moving_O's_metals": "Ga at 1.85 Å (4 O), Zn at 1.99 Å (4 O), Ga at 2.25 Å (5 O)", "atoms_within_3.5_Å_of_the_moving_O_xyz": "O 0.00 0.00 0.00; Ga -1.44 -0.26 -1.13; Zn 1.06 1.68 0.13; Ga -1.38 0.61 1.67; Ga 0.89 -2.16 0.31; O 0.35 1.36 2.17; O -2.53 -0.25 0.52; O 0.34 -1.70 1.99; O -0.84 0.37 -2.77; Ga 1.22 -0.14 2.67; O 2.35 -1.68 -0.59; O -1.92 -2.03 -1.39; O 0.08 3.38 -0.01; O 2.56 0.49 -2.27", "imaginary_wavenumber_cm⁻¹": 118}, "end": {"metals_about_the_emptied_site": "Ga2Zn"}, "end_over_the_start_eV": {"r²SCAN": 0.53, "HSE06": 0.44, "DD-PBE0": 0.35, "HISS": 0.34, "HSE06, relaxed": 0.44}, "barrier_eV": {"r²SCAN": 2.04, "HSE06": 1.98, "DD-PBE0": 1.92, "HISS": 1.94, "HSE06, relaxed": 1.98}, "barrier's_range_across_methods": {"eV": 0.12, "percent_of_their_mean": 6}, "zero-point_change_eV": 0.04, "rates": {"100 °C": {"prefactor_THz": 6.4, "log10_of_the_rate_per_second": {"r²SCAN": -14.8, "HSE06": -13.9, "DD-PBE0": -13.1, "HISS": -13.4, "HSE06, relaxed": -13.9}, "range_in_decades": 1.6}, "250 °C": {"prefactor_THz": 8.9, "log10_of_the_rate_per_second": {"r²SCAN": -6.7, "HSE06": -6.1, "DD-PBE0": -5.6, "HISS": -5.7, "HSE06, relaxed": -6.1}, "range_in_decades": 1.2}, "400 °C": {"prefactor_THz": 10.0, "log10_of_the_rate_per_second": {"r²SCAN": -2.3, "HSE06": -1.8, "DD-PBE0": -1.4, "HISS": -1.5, "HSE06, relaxed": -1.8}, "range_in_decades": 0.9}}}]}, {"charge": "0", "start": {"vacant_O_site_in_the_perfect_film": {"its_metals_(and_how_many_O_each_has)": "Ga at 1.84 Å (4 O), Ga at 1.86 Å (4 O), Ga at 1.89 Å (4 O)", "Bader_charge_e": -1.3, "electron's_potential_energy_over_the_mean_at_O_eV": -0.44}, "trapped_electrons": {"of_the_highest_filled_level": "Ga with 3 O has 20% (and gains 0.67 e), Ga with 3 O has 17% (and gains 0.54 e)", "closest_of_those_metals": "Ga–Ga at 2.46 Å, against 3.08 in the perfect film"}}, "search": "14 relaxations at neighbouring places, 39 NEBs and 40 saddles", "ionising": "It can give electrons to the conduction band. In r²SCAN the lowest such way found has its top 1.07 eV over the start. That is only an upper bound, and has no rate, since the band lies well over its true edge at this k-point. That way is lower than any hop that was found at this charge, so in r²SCAN it would probably ionise first.", "hops": [{"hop": "the vacancy moves", "saddles_on_the_way": 3, "at_the_highest": "a rearrangement on the way", "film's_change": {"furthest_move": "O by 2.91 Å", "move_over_0.5_Å": "5 O and 3 Ga", "bonds_broken": "3 Ga–O and 1 Zn–O", "bonds_made": "6 Ga–O and 2 Zn–O"}, "saddle": {"its_unstable_mode_moves_most": "O", "moving_O's_metals": "Ga at 1.77 Å (3 O), Ga at 1.85 Å (6 O)", "atoms_within_3.5_Å_of_the_moving_O_xyz": "O 0.00 0.00 0.00; Ga 0.34 1.23 1.23; Ga 0.69 -1.62 -0.56; O -1.04 -2.04 -1.35; O -0.37 -2.49 1.10; Ga 1.58 2.21 -0.96; O 1.97 0.76 1.99; O 1.52 -0.90 -2.35; O 2.67 -1.40 -0.07; Ga -2.02 -2.24 0.22; Ga -1.06 2.94 -0.24; O -2.60 1.81 -0.11", "imaginary_wavenumber_cm⁻¹": 105}, "end": {"trapped_electrons": {"of_the_highest_filled_level": "Ga with 3 O has 43% (and gains 1.01 e)"}, "metals_about_the_emptied_site": "Ga3"}, "end_over_the_start_eV": {"r²SCAN": -0.67, "HSE06": -0.62, "DD-PBE0": -0.57, "HISS": -0.44, "HSE06, relaxed": -0.62}, "barrier_eV": {"r²SCAN": 1.1, "HSE06": 1.19, "DD-PBE0": 1.26, "HISS": 1.44, "HSE06, relaxed": 1.19}, "barrier's_range_across_methods": {"eV": 0.34, "percent_of_their_mean": 27}, "zero-point_change_eV": -0.06, "other_saddles_that_slow_it": [{"over_r²SCAN's_highest_eV": {"r²SCAN": 0.0, "HSE06": -0.01, "DD-PBE0": -0.03, "HISS": -0.08}, "imaginary_wavenumber_cm⁻¹": 50, "zero-point_change_eV": -0.05, "prefactor_THz": {"100 °C": 28.0, "250 °C": 23.0, "400 °C": 21.0}}], "rates": {"100 °C": {"prefactor_THz": 12.0, "log10_of_the_rate_per_second": {"r²SCAN": -1.9, "HSE06": -3.1, "DD-PBE0": -4.0, "HISS": -6.4, "HSE06, relaxed": -3.1}, "range_in_decades": 4.4}, "250 °C": {"prefactor_THz": 9.1, "log10_of_the_rate_per_second": {"r²SCAN": 2.2, "HSE06": 1.4, "DD-PBE0": 0.8, "HISS": -0.9, "HSE06, relaxed": 1.4}, "range_in_decades": 3.2}, "400 °C": {"prefactor_THz": 8.1, "log10_of_the_rate_per_second": {"r²SCAN": 4.5, "HSE06": 3.9, "DD-PBE0": 3.4, "HISS": 2.1, "HSE06, relaxed": 3.9}, "range_in_decades": 2.4}}, "notes": ["Its rates count the other saddle given too, while the barrier and the prefactor beside them are those of r²SCAN's highest alone. A height over it is from single points at both saddles, as the search left them, with spin tested only at a narrow gap. Relaxed HSE06 takes HSE06's."]}], "notes": ["Its first way out only rearranged the O about it, while its electrons stayed on the same two metals. The search went on past such minima, and counted them as its own site."]}], "note_on_the_runs": "A run of rough relaxations has up to four, with the time of all and the steps of the longest.", "run_times": ["rough r²SCAN relaxations of a search, in our DFT code, 8 runs (173 atoms): 167 to 1,039 s each on 4 vCPUs (AMD EPYC, Intel Xeon).", "rough r²SCAN bands, with their saddles and descents, in our DFT code, 65 runs (173 atoms): 178 to 3,722 s each on 4 vCPUs (AMD EPYC, Intel Xeon).", "rough r²SCAN bands, with their saddles and descents, in our DFT code, 35 runs (173 atoms): 220 to 3,400 s each on 8 vCPUs (AMD EPYC, Intel Xeon).", "rough r²SCAN bands, with their saddles and descents, in our DFT code, 3 runs (173 atoms): 14 to 32 s each on one H100.", "r²SCAN saddle search and single point, in our DFT code, 3 runs (173 atoms): 13 to 21 s each on one H100.", "single points in HSE06, DD-PBE0, HISS, with the search for lower states, in our DFT code, 8 runs (173 atoms): 37 to 70 s each on one H100.", "HSE06 saddle search and single point, in our DFT code, 4 runs (173 atoms): 25 to 31 s each on one H100.", "r²SCAN relaxation and single point, in our DFT code, 3 runs (173 atoms): 12 to 18 s each on one H100.", "HSE06 relaxation and single point, in our DFT code, 4 runs (173 atoms): 20 to 22 s each on one H100.", "the whole cell's rough r²SCAN force constants, by finite differences, in our DFT code, 8 runs (173 atoms): 163 to 234 s each on one H100.", "r²SCAN saddle search and single point, in our DFT code, 2 runs (173 atoms): 316 to 627 s each on 8 vCPUs (AMD EPYC, Intel Xeon).", "r²SCAN relaxation and single point, in our DFT code (173 atoms): 398 s on 8 vCPUs (Intel Xeon).", "single points in r²SCAN, HSE06, DD-PBE0, HISS, with the search for lower states, in our DFT code, 4 runs (173 atoms): 44 to 46 s each on one H100."]}